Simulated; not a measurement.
{"formula": "Ga2O(PO4)", "space_group": "P-1", "property": "elastic stiffness", "method": {"name": "r²SCAN, from the stresses under strains of about 1% with the atoms relaxed, at 0 K", "program": "dft", "known_error": "In our tests of r²SCAN on semiconductors and insulators without moments, the bulk modulus was typically 6% from the measured one (167 crystals), and the shear modulus 4%, mostly too high (57)."}, "notes": ["The constants are the independent ones, in Voigt's notation, with x along a and y in the plane of a and b.", "The first three moduli are a polycrystal's, as Hill's means of Reuss's and Voigt's bounds, and they give the sound speeds and the Debye temperature. The hydrostatic bulk modulus is a single crystal's, in the limit of zero pressure. The minimum conductivity is Cahill's estimate of what vibrations alone would carry in the same solid fully disordered, at high temperature, and isn't the crystal's.", "An elastically stable crystal can still have unstable vibrations.", "The remaining notes are on the crystal's structure and ground state.", "The gap in r²SCAN is typically 20 to 30% too narrow, by our tests."], "caution": "Some of these results are doubtful; see the notes after them.", "structure": {"cell": {"a": 4.699, "b": 6.376, "c": 6.627, "alpha": 110.16, "beta": 105.3, "gamma": 101.5}, "sites": [["Ga", "2i", 0.0584, 0.3175, 0.4823], ["Ga", "2i", 0.3523, 0.8696, 0.2526], ["P", "2i", 0.3384, 0.317, 0.1115], ["O", "2i", 0.0765, 0.3031, 0.9129], ["O", "2i", 0.217, 0.1749, 0.2402], ["O", "2i", 0.2519, 0.9234, 0.5308], ["O", "2i", 0.4173, 0.7772, 0.9646], ["O", "2i", 0.4968, 0.582, 0.2894]], "relaxed_in": "r²SCAN", "starting_structure": "a guess, made by putting other elements into another crystal's structure, and relaxing or resizing it with learned potentials"}, "values": {"bulk_modulus_GPa": 108, "shear_modulus_GPa": 65.9, "young_modulus_GPa": 164, "poisson_ratio": 0.25, "elastically_stable": true, "elastic_constants_GPa": {"C11": 247, "C12": 73.8, "C13": 90.6, "C22": 200, "C23": 60.0, "C33": 251, "C44": 58.3, "C55": 87.6, "C66": 65.0, "C14": 5.1, "C15": -9.9, "C16": 21.8, "C24": 22.9, "C25": 2.4, "C26": 49.6, "C34": 34.9, "C35": 15.8, "C36": 22.4, "C45": 2.2, "C46": -12.9, "C56": -8.2}, "density_g_per_cm3": 4.88, "hydrostatic_bulk_modulus_GPa": 88.7, "bulk_modulus_bounds_GPa": [88.7, 127], "shear_modulus_bounds_GPa": [58.0, 73.7], "universal_anisotropy_index": 1.8, "bulk_over_shear_modulus": 1.64, "young_moduli_along_x_y_z_GPa": [194, 130, 186], "linear_compressibilities_along_x_y_z_per_TPa": [1.71, 5.97, 3.59], "longitudinal_sound_speed_km_per_s": 6.33, "transverse_sound_speed_km_per_s": 3.67, "mean_sound_speed_km_per_s": 4.07, "debye_temperature_K": 552, "minimum_lattice_thermal_conductivity_W_per_m_K": 1.6}, "ground_state": {"method": "r²SCAN", "program": "dft", "energy_above_hull_meV_per_atom": 62, "magnetic_order": "none"}, "notes_on_the_results": {"notes": ["The crystal is so anisotropic that its polycrystal's bulk modulus, and what follows from that, is only a rough guide."]}, "run_times": {"this_property": ["r²SCAN relaxation in a fixed cell for the elastic constants, 13 runs (16 atoms, 120 k-points): from 12 s (3 steps) to 29 s (6 steps) on 16 vCPUs (AMD EPYC), summing to 4.2 min."]}}